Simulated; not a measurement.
{"material": "I-42d CuGaSe₂(101) on P-4m2 InGaAs₂(100) [zincblende (110)]", "family": "junctions of semiconductors and insulators", "design": {"substrate": "InGaAs2", "film": "CuGaSe2", "fit": 1}, "method": "One abrupt interface between two stoichiometric slabs in vacuum, at 0 K, with the film strained to the substrate. Indices are on the axes of each space group's standard setting. Each crystal was relaxed beforehand in r²SCAN+rVV10 in VASP. The learned potential PET-MAD ranked its faces and endings, and with D3 chose the arrangement, and but for magnetic metals and some other magnets set the film's thinning and inner displacements and each slab's far face, which DFT holds as they are. r²SCAN+rVV10 in our DFT code (PAW, 480 eV, dipole correction) relaxed up to 6 Å on each side of the interface, and the same atoms of each slab alone, for up to three pairs of endings. The values are those of the pair with the highest work of separation less the cost of its two cuts, which is the potential's less what the bare slabs gain in DFT. Band edges are those of the unstrained bulk crystals in HSE06, plus any spin–orbit shift from r²SCAN in VASP, lined up by the atoms' potentials in each slab's middle, and followed to the interface along any field there.", "check_against_measurements": {"summary": "The valence offsets were compared with published measurements on 103 pairs, whatever face was measured, and the conduction offsets on 40, many of them derived from measured gaps. They were 0.91 and 0.93 eV off (root mean square). Half of the valence offsets were within 0.38 eV, but 19 missed by over 1 eV, and the worst by 3.9 eV. Sorted afterwards, those with a face that is said to be made neutral by a partly filled plane, or with a warning of a field, did no better than predicting no change, and those with a gap of over 6 eV were about 1.2 eV off. The work and the dipole are unchecked. About a fifth of the library was added after this comparison: most of its magnets, ordered alloys and semimetals, every crystal of over 24 atoms, and those with Pr, Nd or a noble gas.", "properties": {"valence offset": {"bar": "missed, with a mean error in a change of 0.92 eV, against a bar of 0.35 and 1.76 for predicting no change", "least_change_taken_as_resolved": "0.95 eV"}, "conduction offset": {"bar": "missed, with a mean error in a change of 0.70 eV, against a bar of 0.35 and 1.42 for predicting no change", "least_change_taken_as_resolved": "0.95 eV"}}}, "known_limit": "Our DFT code often warns that a k-mesh, which is shifted off Γ, lacks the crystal's symmetry. For 107 bulk crystals with that warning, the HSE06 gaps were within 0.1 eV of VASP's. Its effect on the slabs is untested.", "warnings": ["Under this face, InGaAs₂'s ordered cell has planes with unlike shares of In and Ga, where a random alloy's are alike. So its bare levels and the values belong to this ordering and ending, and needn't be the alloy's.", "InGaAs₂ is a small ordered cell, which stands for a crystal whose mixed atoms are usually disordered. Its gap and band edges may differ from a random one's by a few tenths of an eV.", "Nothing tests how far the two crystals would react in time, or whether this interface could be grown. Other faces, endings or oxygen contents can give very different values."], "substrate": {"formula": "InGaAs2", "space_group": "P-4m2", "lattice_lengths_A": [4.129, 4.129, 5.929], "face": "(100)", "cells_in_the_ending": 1, "outer_planes_before_relaxing": "InAs, GaAs at 2.1 Å", "on_the_relaxed_bare_face": "each element's outermost atom lies at a depth of 0.0 Å for As, 0.6 Å for In and 2.2 Å for Ga", "hse06_gap_eV": 0.56, "r2scan_rvv10_gap_without_spin_orbit_coupling_eV": 0.33, "spin_orbit_coupling_included": true, "bare_ionisation_energy_eV": 4.94, "bare_electron_affinity_eV": 4.38}, "film": {"formula": "CuGaSe2", "space_group": "I-42d", "lattice_lengths_A": [5.594, 5.594, 11.04], "face": "(101)", "cells_in_the_ending": 1, "outer_planes_before_relaxing": "Cu, Se at 0.6 Å, Cu at 1.2 Å, Se at 1.9 Å", "on_the_relaxed_bare_face": "each element's outermost atom lies at a depth of 0.0 Å for Se, 0.7 Å for Cu and 2.2 Å for Ga", "note": "The lattice lengths are the unstrained crystal's, and the bare levels the strained film's.", "hse06_gap_eV": 1.36, "r2scan_rvv10_gap_without_spin_orbit_coupling_eV": 0.59, "spin_orbit_coupling_included": true, "bare_ionisation_energy_eV": 5.51, "bare_electron_affinity_eV": 4.14}, "fit": "3 cells of CuGaSe₂(101) on 4 of InGaAs₂(100), with [13-1] along [021], in 97.9 Å² and 216 atoms; the film is strained by −1.6% and −4.2% in the plane and +2.7% along its normal", "values": {"valence_offset_eV": -0.38, "conduction_offset_eV": 0.42, "work_of_separation_J_per_m2": 0.74, "shortest_distance_across_A": 2.28, "interface_dipole_eV": 0.19, "alignment": "straddling (type I), with the lower conduction edge in InGaAs₂ and the higher valence edge in InGaAs₂"}, "standard_errors": {"work_of_separation_J_per_m2": 0.01, "valence_offset_eV": 0.1, "conduction_offset_eV": 0.1, "interface_dipole_eV": 0.14, "shortest_distance_across_A": 0.09}, "definitions": {"valence_offset_eV": "The film's valence edge less the substrate's.", "conduction_offset_eV": "The film's conduction edge less the substrate's.", "work_of_separation_J_per_m2": "The energy to part the interface into two relaxed slabs, with the film still strained.", "shortest_distance_across_A": "The shortest distance between an atom of the substrate and one of the film.", "interface_dipole_eV": "How far joining raises the film's levels against the substrate's, from where a common vacuum level puts them.", "standard_errors": "Rough allowances for tied endings, a field in a slab, charge in r²SCAN's bands or a semimetal's gap on the k-mesh. They aren't statistical, and leave out the method's own error."}, "search": ["the learned potential PET-MAD, with D3's dispersion, relaxed 64 placings of 4 pairs of endings, and has a work of separation of 0.71 J/m² for this one", "InGaAs₂ ends, before relaxing and in one cell of its face, in InAs, GaAs at 2.1 Å", "CuGaSe₂ ends, before relaxing and in one cell of its face, in Cu, Se at 0.6 Å, Cu at 1.2 Å, Se at 1.9 Å", "InGaAs₂'s indices are on its ordered cell's axes, and its (100) is the (110) face of its parent zincblende"], "other_endings": ["in the same DFT with CuGaSe₂ ending in Se, Ga at 0.6 Å, Se at 1.3 Å, Ga at 1.9 Å, which ranks 0.02 J/m² behind: valence offset −0.18 eV, conduction offset +0.62 eV, dipole +0.47 eV and work of separation 0.72 J/m², with a bare ionisation energy of 5.59 eV for CuGaSe₂ and Ga–As nearest across (its joined cell's furthest atom, of Ga, moved 0.45 Å)", "in the same DFT with InGaAs₂ ending in GaAs, InAs at 2.1 Å, which ranks 0.02 J/m² behind: valence offset −0.25 eV, conduction offset +0.56 eV, dipole +0.09 eV and work of separation 0.72 J/m², with a bare ionisation energy of 5.18 eV for InGaAs₂ and Cu–As nearest across (its joined cell's furthest atom, of Cu, moved 1.24 Å; less sure, for a rearranged joined cell)", "another pair of endings ties with the first, in this ranking or in the potential's alone, so its values could have come first"], "bonding": "shortest distance across 2.28 Å (Cu–As, the film's atom first); contacts within 1.17 times their covalent radii and 0.7 Å of both atoms' shortest: Cu–As 5.1 per nm² at 2.28–2.55 Å, Se–In 3.1 per nm² at 2.65–3.04 Å, Cu–In 1.0 per nm² at 3.15 Å", "structure": {"cell_A": [[8.257, 5.929, 0.0], [-8.257, 5.929, 0.0], [0.0, 0.0, 64.0]], "symbols": "Ga As In As Ga As In As Ga As In As Ga As In As Ga As In As Ga As In As Ga As In As Ga As In As Ga As In As Ga As In As Ga As In As Ga As In As Ga As In As Ga As In As Ga As In As Ga As In As Ga As In As Ga As In As Ga As In As Ga As In As Ga As In As Ga As In As Ga As In As Ga As In As Se Ga Se Ga Se Cu Se Cu Se Ga Se Ga Se Cu Se Cu Se Ga Se Ga Se Cu Se Cu Se Ga Se Ga Se Cu Se Cu Se Ga Se Ga Se Cu Se Cu Se Ga Se Ga Se Cu Se Cu Se Ga Se Ga Se Cu Se Cu Se Ga Se Ga Se Cu Se Cu Se Ga Se Ga Se Cu Se Cu Se Ga Se Ga Se Cu Se Cu Se Ga Se Ga Se Cu Se Cu Se Ga Se Ga Se Cu Se Cu Se Ga Se Ga Se Cu Se Cu Se Ga Se Ga Se Cu Se Cu Se Ga Se Ga Se Cu Se Cu", "substrate_atoms": 96, "positions_from_the_learned_potential_A": [[-2.07, 8.5, 8.07], [-4.13, 7.4, 7.3], [-4.13, 5.96, 9.53], [-2.07, 10.27, 9.73], [-2.06, 8.87, 11.77], [-4.13, 7.49, 11.71], [-4.13, 5.93, 13.81], [-2.06, 10.26, 13.81], [-2.06, 8.89, 15.87], [-4.13, 7.53, 15.87], [-4.13, 5.93, 17.93], [-2.06, 10.26, 17.93], [-2.06, 8.89, 20.0], [-4.13, 7.53, 20.0], [-4.13, 5.93, 22.06], [-2.06, 10.26, 22.06], [-2.06, 8.89, 24.13], [-4.13, 7.53, 24.13], [-4.13, 6.0, 26.25], [-2.07, 10.23, 26.24], [-2.07, 8.95, 28.39], [-4.12, 7.57, 28.41], [-4.0, 5.61, 30.14], [6.18, 4.46, 30.48], [2.06, 2.57, 8.07], [-0.0, 1.47, 7.3], [0.0, 0.03, 9.53], [2.06, 4.35, 9.73], [2.07, 2.94, 11.77], [0.0, 1.56, 11.71], [0.0, 0.0, 13.81], [2.06, 4.33, 13.81], [2.06, 2.96, 15.87], [-0.0, 1.6, 15.87], [0.0, 0.0, 17.93], [2.06, 4.33, 17.93], [2.06, 2.96, 20.0], [-0.0, 1.6, 20.0], [0.0, 0.0, 22.06], [2.06, 4.33, 22.06], [2.06, 2.96, 24.13], [-0.0, 1.6, 24.13], [0.0, 11.81, 26.14], [2.05, 4.31, 26.22], [2.02, 3.0, 28.34], [0.01, 1.59, 28.15], [-8.13, 5.84, 30.09], [2.03, 4.23, 30.49], [2.06, 8.5, 8.07], [-0.0, 7.4, 7.3], [0.0, 5.96, 9.53], [2.06, 10.27, 9.73], [2.07, 8.87, 11.77], [0.0, 7.49, 11.71], [0.0, 5.93, 13.81], [2.06, 10.26, 13.81], [2.06, 8.89, 15.87], [0.0, 7.53, 15.87], [0.0, 5.93, 17.93], [2.06, 10.26, 17.93], [2.06, 8.89, 20.0], [0.0, 7.53, 20.0], [0.0, 5.93, 22.06], [2.06, 10.26, 22.06], [2.06, 8.89, 24.13], [0.0, 7.53, 24.13], [0.01, 5.97, 26.23], [2.09, 10.28, 26.16], [2.11, 8.93, 28.2], [-0.0, 7.61, 28.33], [-0.04, 5.71, 30.11], [2.1, 10.15, 30.31], [-2.07, 2.57, 8.07], [4.12, 7.4, 7.3], [4.13, 5.96, 9.53], [-2.07, 4.35, 9.73], [-2.06, 2.94, 11.77], [4.13, 7.49, 11.71], [4.13, 5.93, 13.81], [-2.06, 4.33, 13.81], [-2.06, 2.96, 15.87], [4.13, 7.53, 15.87], [4.13, 5.93, 17.93], [-2.06, 4.33, 17.93], [-2.06, 2.96, 20.0], [4.13, 7.53, 20.0], [4.13, 5.93, 22.06], [-2.06, 4.33, 22.06], [-2.06, 2.96, 24.13], [4.13, 7.53, 24.13], [4.12, 5.89, 26.15], [-2.07, 4.38, 26.12], [-2.06, 2.91, 28.05], [4.12, 7.53, 28.17], [4.04, 5.86, 30.13], [-1.98, 4.02, 30.16], [0.33, 3.87, 56.7], [-6.17, 5.58, 55.51], [-5.02, 7.6, 55.67], [1.73, 3.32, 54.87], [0.27, 11.15, 54.07], [-1.2, 1.14, 53.61], [0.36, 2.84, 52.91], [-1.03, 4.66, 52.27], [-5.13, 6.47, 51.62], [1.71, 2.36, 50.99], [-2.35, 4.15, 50.34], [7.22, 5.94, 49.69], [0.38, 1.81, 49.05], [-1.07, 3.57, 48.41], [-5.15, 5.36, 47.78], [1.67, 1.22, 47.14], [-2.37, 2.98, 46.5], [1.71, 4.78, 45.87], [0.4, 0.64, 45.21], [-1.04, 2.43, 44.56], [0.38, 4.23, 43.93], [-6.58, 5.99, 43.29], [-5.15, 7.78, 42.65], [1.67, 3.64, 42.02], [0.38, 11.33, 41.38], [-1.04, 1.27, 40.75], [0.4, 3.06, 40.09], [-1.04, 4.85, 39.44], [-5.12, 6.66, 38.81], [1.68, 2.49, 38.17], [-2.4, 4.28, 37.53], [7.22, 6.1, 36.89], [0.42, 1.95, 36.24], [-0.99, 3.77, 35.66], [-5.16, 5.59, 34.93], [1.71, 1.49, 34.23], [-2.48, 3.32, 33.85], [-3.5, 5.38, 33.3], [0.13, 1.01, 32.5], [-1.22, 2.8, 31.94], [-2.42, 9.8, 56.7], [-0.66, 5.58, 55.51], [0.49, 7.6, 55.67], [-1.02, 9.25, 54.87], [-2.48, 5.22, 54.07], [-3.96, 7.07, 53.61], [-2.39, 8.77, 52.91], [4.47, 4.66, 52.27], [0.37, 6.47, 51.62], [-1.04, 8.29, 50.99], [3.15, 4.15, 50.34], [-3.79, 5.94, 49.69], [-2.37, 7.74, 49.05], [4.43, 3.57, 48.41], [0.36, 5.36, 47.78], [-1.08, 7.15, 47.14], [3.14, 2.98, 46.5], [-1.04, 10.71, 45.87], [-2.35, 6.57, 45.21], [-3.79, 8.36, 44.56], [5.89, 4.23, 43.93], [-1.07, 5.99, 43.29], [0.36, 7.78, 42.65], [-1.08, 9.57, 42.02], [-2.37, 5.4, 41.38], [-3.79, 7.2, 40.75], [-2.35, 8.99, 40.09], [4.47, 4.85, 39.44], [0.38, 6.66, 38.81], [-1.07, 8.42, 38.17], [3.11, 4.28, 37.53], [-3.85, 6.06, 36.88], [-2.36, 7.82, 36.27], [4.5, 3.74, 35.65], [0.45, 5.49, 34.83], [-1.03, 7.32, 34.32], [3.31, 3.21, 33.64], [1.83, 4.95, 32.91], [-2.09, 6.85, 32.2], [-2.95, 9.06, 32.22], [-5.17, 3.87, 56.7], [4.84, 5.58, 55.51], [-2.27, 1.67, 55.67], [-3.78, 3.32, 54.87], [3.02, 5.22, 54.07], [1.55, 7.07, 53.61], [3.11, 8.77, 52.91], [1.72, 10.59, 52.27], [5.88, 6.47, 51.62], [4.47, 8.29, 50.99], [0.4, 10.07, 50.34], [1.72, 5.94, 49.69], [3.14, 7.74, 49.05], [1.68, 9.5, 48.41], [5.86, 5.36, 47.78], [4.42, 7.15, 47.14], [0.38, 8.9, 46.5], [-3.79, 4.78, 45.87], [3.15, 6.57, 45.21], [1.72, 8.36, 44.56], [-5.12, 4.23, 43.93], [4.43, 5.99, 43.29], [-2.4, 1.85, 42.65], [-3.83, 3.64, 42.02], [3.14, 5.4, 41.38], [1.71, 7.2, 40.75], [3.15, 8.99, 40.09], [-6.54, 4.85, 39.44], [5.89, 6.66, 38.81], [4.43, 8.42, 38.17], [0.36, 10.21, 37.53], [1.62, 6.03, 36.85], [3.06, 7.86, 36.32], [1.7, 9.69, 35.61], [5.91, 5.54, 34.97], [4.44, 7.35, 34.42], [0.28, 9.25, 33.72], [-1.31, 10.9, 32.85], [3.17, 6.89, 32.47], [1.9, 8.77, 32.12]], "relaxed_positions_A": [[-2.07, 8.5, 8.07], [-4.13, 7.4, 7.3], [-4.13, 5.96, 9.53], [-2.07, 10.27, 9.73], [-2.06, 8.87, 11.77], [-4.13, 7.49, 11.71], [-4.13, 5.93, 13.81], [-2.06, 10.26, 13.81], [-2.06, 8.89, 15.87], [-4.13, 7.53, 15.87], [-4.13, 5.93, 17.93], [-2.06, 10.26, 17.93], [-2.06, 8.89, 20.0], [-4.13, 7.53, 20.0], [-4.13, 5.93, 22.06], [-2.06, 10.26, 22.06], [-2.06, 8.89, 24.13], [-4.13, 7.53, 24.13], [-4.13, 6.0, 26.26], [-2.07, 10.22, 26.24], [-2.07, 8.95, 28.4], [-4.13, 7.57, 28.41], [-4.0, 5.63, 30.19], [6.19, 4.46, 30.48], [2.06, 2.57, 8.07], [-0.0, 1.47, 7.3], [0.0, 0.03, 9.53], [2.06, 4.35, 9.73], [2.07, 2.94, 11.77], [0.0, 1.56, 11.71], [0.0, 0.0, 13.81], [2.06, 4.33, 13.81], [2.06, 2.96, 15.87], [0.0, 1.6, 15.87], [0.0, 0.0, 17.93], [2.06, 4.33, 17.93], [2.06, 2.96, 20.0], [0.0, 1.6, 20.0], [0.0, 0.0, 22.06], [2.06, 4.33, 22.06], [2.06, 2.96, 24.13], [0.0, 1.6, 24.13], [-0.0, 11.8, 26.14], [2.05, 4.31, 26.21], [2.01, 3.01, 28.33], [0.01, 1.59, 28.15], [-8.12, 5.85, 30.09], [2.06, 4.22, 30.48], [2.06, 8.5, 8.07], [-0.0, 7.4, 7.3], [0.0, 5.96, 9.53], [2.06, 10.27, 9.73], [2.07, 8.87, 11.77], [0.0, 7.49, 11.71], [0.0, 5.93, 13.81], [2.06, 10.26, 13.81], [2.06, 8.89, 15.87], [0.0, 7.53, 15.87], [0.0, 5.93, 17.93], [2.06, 10.26, 17.93], [2.06, 8.89, 20.0], [0.0, 7.53, 20.0], [0.0, 5.93, 22.06], [2.06, 10.26, 22.06], [2.06, 8.89, 24.13], [0.0, 7.53, 24.13], [0.01, 5.97, 26.24], [2.09, 10.27, 26.15], [2.11, 8.92, 28.2], [0.0, 7.6, 28.35], [-0.04, 5.71, 30.14], [2.1, 10.15, 30.3], [-2.07, 2.57, 8.07], [4.12, 7.4, 7.3], [4.13, 5.96, 9.53], [-2.07, 4.35, 9.73], [-2.06, 2.94, 11.77], [4.13, 7.49, 11.71], [4.13, 5.93, 13.81], [-2.06, 4.33, 13.81], [-2.06, 2.96, 15.87], [4.13, 7.53, 15.87], [4.13, 5.93, 17.93], [-2.06, 4.33, 17.93], [-2.06, 2.96, 20.0], [4.13, 7.53, 20.0], [4.13, 5.93, 22.06], [-2.06, 4.33, 22.06], [-2.06, 2.96, 24.13], [4.13, 7.53, 24.13], [4.12, 5.88, 26.16], [-2.07, 4.39, 26.12], [-2.06, 2.9, 28.04], [4.12, 7.53, 28.17], [4.05, 5.88, 30.16], [-1.99, 4.02, 30.14], [0.33, 3.88, 56.7], [-6.17, 5.59, 55.52], [-5.02, 7.61, 55.68], [1.73, 3.33, 54.87], [0.27, 11.16, 54.07], [-1.2, 1.15, 53.61], [0.36, 2.85, 52.91], [-1.03, 4.67, 52.28], [-5.13, 6.47, 51.62], [1.72, 2.37, 51.0], [-2.35, 4.15, 50.34], [7.22, 5.95, 49.69], [0.39, 1.82, 49.06], [-1.07, 3.58, 48.42], [-5.15, 5.37, 47.78], [1.67, 1.23, 47.14], [-2.37, 2.98, 46.51], [1.72, 4.79, 45.87], [0.4, 0.65, 45.22], [-1.04, 2.44, 44.57], [0.39, 4.24, 43.93], [-6.58, 6.0, 43.29], [-5.15, 7.79, 42.66], [1.67, 3.65, 42.02], [0.39, 11.34, 41.38], [-1.04, 1.28, 40.75], [0.4, 3.07, 40.09], [-1.04, 4.86, 39.44], [-5.12, 6.66, 38.81], [1.68, 2.5, 38.17], [-2.4, 4.29, 37.53], [7.21, 6.1, 36.89], [0.42, 1.94, 36.25], [-0.99, 3.77, 35.67], [-5.16, 5.6, 34.93], [1.7, 1.49, 34.24], [-2.49, 3.32, 33.86], [-3.5, 5.38, 33.29], [0.13, 1.02, 32.5], [-1.23, 2.8, 31.93], [-2.42, 9.81, 56.7], [-0.66, 5.59, 55.52], [0.49, 7.61, 55.68], [-1.02, 9.26, 54.87], [-2.48, 5.23, 54.07], [-3.95, 7.08, 53.61], [-2.39, 8.78, 52.91], [4.47, 4.67, 52.28], [0.37, 6.47, 51.62], [-1.04, 8.3, 51.0], [3.15, 4.15, 50.34], [-3.79, 5.95, 49.69], [-2.37, 7.75, 49.06], [4.43, 3.58, 48.42], [0.36, 5.37, 47.78], [-1.08, 7.16, 47.14], [3.14, 2.98, 46.51], [-1.04, 10.72, 45.87], [-2.35, 6.58, 45.22], [-3.79, 8.37, 44.57], [5.89, 4.24, 43.93], [-1.07, 6.0, 43.29], [0.36, 7.79, 42.66], [-1.08, 9.58, 42.02], [-2.37, 5.41, 41.38], [-3.79, 7.21, 40.75], [-2.35, 9.0, 40.09], [4.47, 4.86, 39.44], [0.39, 6.66, 38.81], [-1.07, 8.43, 38.17], [3.11, 4.29, 37.53], [-3.85, 6.07, 36.88], [-2.36, 7.82, 36.28], [4.5, 3.73, 35.66], [0.47, 5.49, 34.85], [-1.02, 7.32, 34.34], [3.31, 3.21, 33.63], [1.79, 4.94, 32.9], [-2.07, 6.85, 32.21], [-2.95, 9.06, 32.22], [-5.17, 3.88, 56.7], [4.84, 5.59, 55.52], [-2.26, 1.68, 55.68], [-3.78, 3.33, 54.87], [3.02, 5.23, 54.07], [1.55, 7.08, 53.61], [3.11, 8.78, 52.91], [1.72, 10.6, 52.28], [5.88, 6.47, 51.62], [4.47, 8.3, 51.0], [0.4, 10.08, 50.34], [1.72, 5.95, 49.69], [3.14, 7.75, 49.06], [1.68, 9.51, 48.42], [5.86, 5.37, 47.78], [4.42, 7.16, 47.14], [0.39, 8.91, 46.51], [-3.79, 4.79, 45.87], [3.15, 6.58, 45.22], [1.72, 8.37, 44.57], [-5.12, 4.24, 43.93], [4.43, 6.0, 43.29], [-2.4, 1.86, 42.66], [-3.83, 3.65, 42.02], [3.14, 5.41, 41.38], [1.72, 7.21, 40.75], [3.15, 9.0, 40.09], [-6.54, 4.86, 39.44], [5.89, 6.66, 38.81], [4.43, 8.43, 38.17], [0.36, 10.21, 37.53], [1.64, 6.04, 36.86], [3.07, 7.86, 36.33], [1.71, 9.69, 35.62], [5.91, 5.54, 34.97], [4.43, 7.34, 34.43], [0.29, 9.25, 33.73], [-1.3, 10.89, 32.86], [3.15, 6.88, 32.48], [1.92, 8.79, 32.12]], "largest_force_eV_per_A": 0.023}, "run_times": ["structure search with the learned potential PET-MAD and D3 (216 atoms): 657 s on 16 vCPUs (AMD EPYC).", "r²SCAN+rVV10 potentials and edges of a bulk crystal in our DFT code, 2 runs (4 to 8 atoms): 6 to 7 s each on 16 vCPUs (AMD EPYC).", "HSE06 band edges of a bulk crystal in our DFT code, 2 runs (4 to 8 atoms): 7 to 14 s each on 16 vCPUs (AMD EPYC).", "r²SCAN+rVV10 relaxation of a slab in our DFT code, 7 runs (96 to 216 atoms): 79 to 1,311 s each on 16 vCPUs (AMD EPYC, Intel Xeon).", "r²SCAN+rVV10 single point of a slab in our DFT code, 7 runs (96 to 216 atoms): 56 to 606 s each on 16 vCPUs (AMD EPYC)."]}